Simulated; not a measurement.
{"formula": "FrGeAt3", "space_group": "R3m", "property": "orbital make-up of the electronic states", "method": {"name": "r²SCAN+rVV10, with Löwdin's projections of the states", "program": "our DFT code", "known_error": "In our tests on 61 crystals, our DFT code and VASP agreed within 0.05 eV on a centre and 1 point on a share nine times in ten, but another choice of orbitals often changes a share by 10 to 60% of itself, and typically moves a centre by 0.1 eV, or by 0.3 for an early metal's d and 0.7 for a metal's p."}, "notes": ["Our DFT code projects the states on free atoms' orbitals, made orthogonal by Löwdin's method, and our own script averages over energy, so counts and shares are approximate.", "A shell's centre is the mean energy of the middle 80% of its filled states, over all its element's atoms, and its marks are the means around their 10% and 90% points. Its count includes its share of the bonds, so a formally empty shell has one too.", "Energies are from the valence-band top, and states are counted down to −17 eV. A shell may have gaps between its marks, so its centre is a mean and needn't be a level. Weight in a distant band can pull a mark far out, and the centre too.", "The shares of the highest filled and the lowest empty state are means over any states that are degenerate with them. Those within 0.3 eV can differ, since a flatter band nearby can outweigh that state.", "The rest of the states lies in shells that aren't named, such as most elements' outer s, or in no orbital, as between the atoms. Most metals' empty p shells aren't projected on, so their neighbours' counts and shares take in part of that weight.", "These states are calculated without spin–orbit coupling, which would split At 6p, and could mix or swap the make-up of the band edges.", "The remaining notes are on the crystal's structure and ground state.", "Nearly all the compounds of At and Fr from which the hull is built are copies of like elements' compounds, so a missing competing phase is likelier than usual.", "Spin–orbit coupling, left out unless a result names it, is strong in At. In our r²SCAN tests it raised four astatides' formation energies by 0.2 eV per At atom, lowered KAtF₄'s by as much, and narrowed the astatides' gaps by up to 0.9 eV.", "The ground state's two gaps alone don't show whether spin–orbit coupling has inverted the bands.", "With spin–orbit coupling a gap in r²SCAN+rVV10 is usually too narrow, unless the bands are inverted, so it needn't be nearer the real one than the gap without."], "caution": "The crystal's structure or ground state is in some doubt; see the notes after the results.", "structure": {"cell": {"a": 8.539, "c": 10.837}, "sites": [["Fr", "3a", 0, 0, 0], ["Ge", "3a", 0, 0, 0.4598], ["At", "9b", 0.1678, 0.8322, 0.3323]], "relaxed_in": "r²SCAN+rVV10", "starting_structure": "a guess, made by putting other elements into another crystal's structure, with its cell estimated from like compounds, by learned potentials and a fit to DFT's volumes"}, "values": {"filled_shells": {"Ge 4s": {"electrons_per_atom": 1.9, "centre_eV": -7.55, "lower_mark_eV": -10.0, "upper_mark_eV": -1.3}, "Ge 4p": {"electrons_per_atom": 2.1, "centre_eV": -3.69, "lower_mark_eV": -10.8, "upper_mark_eV": -1.4}, "At 6p": {"electrons_per_atom": 5.3, "centre_eV": -2.23, "lower_mark_eV": -4.2, "upper_mark_eV": -1.2}}, "shares_within_0.3_eV_of_the_valence_band_top_percent": {"At 6p": 56, "Ge 4s": 26, "Ge 4p": 15, "the rest": 2}, "shares_within_0.3_eV_of_the_conduction_band_bottom_percent": {"Ge 4p": 70, "At 6p": 17, "Ge 4s": 4, "the rest": 9}, "shares_of_the_highest_filled_state_percent": {"At 6p": 65, "Ge 4s": 34, "the rest": 1}, "shares_of_the_lowest_empty_state_percent": {"Ge 4p": 83, "At 6p": 6, "the rest": 10}}, "ground_state": {"method": "r²SCAN+rVV10", "program": "our DFT code", "energy_above_hull_meV_per_atom": 0, "magnetic_order": "none"}, "notes_on_the_results": {"notes": ["The remaining notes are on the crystal's structure and ground state.", "At its size, the gap in r²SCAN+rVV10 is typically 20 to 40% too narrow, by our tests, and can be under half the real one."]}, "run_times": {"this_property": ["Our DFT code, r²SCAN+rVV10 single point with density of states (5 atoms, 5×5×5 k-mesh, 9×9×9 k-mesh for the density of states): 31 s on 16 vCPUs (Intel Xeon)."]}}